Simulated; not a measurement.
{"film": "amorphous Ga–Zn oxide (Ga:Zn = 5:1)", "defect": "an oxygen vacancy", "series": "Oxygen vacancies in amorphous Ga–Zn oxide (Ga:Zn = 5:1), from site to site", "method": "Plane-wave PAW DFT in our DFT code, at the one k-point (¼, ¼, ¼) and at the film's own fixed lattice. r²SCAN found the structures, with the middle of a smooth cutoff at 330 eV in the searches and then at 540 eV. HSE06, DD-PBE0 and HISS are single points at those structures, at 510 eV. DD-PBE0 has 1/ε∞ = 0.309 of exact exchange, by the film's calculated ε∞, and HISS is a double range-separated hybrid. An even number of electrons was relaxed without spin, and then tested for a lower magnetic state in r²SCAN, but in the hybrids only at saddles with a narrow gap. \"HSE06, relaxed\" is no single point, but has each structure converged again in HSE06. At each charge DFT relaxed starting structures about the site, and for a full shell that stayed there a learned potential proposed more. The lowest form at the site was taken, which needn't be the lowest in the cell. Where hops were searched, it then settled, step by step, into any lower minimum that it reaches with its electrons kept, either over less than 0.2 eV or, if that minimum is no hop away, by a way no higher than its lowest hop. Values are for the settled form unless they say otherwise. A vacancy lies at that O site of the perfect film which is left over when all O are matched to those by the least movement, so it can move while trapped electrons stay on some of the same metals. An ionised one often settles at another site, and its main level then includes that move. Annealing, which wasn't done, would let an ionised one find lower sites and the glass close up further about it, and so raise its levels. A hop moves an O or H by over 1.5 Å to another site, or changes what an H is bonded to. It keeps any trapped electrons at every minimum and saddle on its way, and in r²SCAN has a barrier back of at least 0.15 eV. Its barrier is r²SCAN's highest saddle over the start, with no zero-point energy or correction for images. Where it has several, those within 0.1 eV of that one were tested too, and some lower ones, as where its prefactor is large. Its rate adds the waiting time over any of them that lengthens the wait by a quarter or more in some method. An untested one may still be the slowest. A rate is along that one way, and counts no time in any minimum but the start. A hop's end may fall further. A single hop may be undone, so these aren't the activation energies of diffusion. Climbing-image nudged elastic bands (NEBs) ran towards the likeliest neighbouring minima. A saddle was sought at each hump, and any that converged was relaxed down both sides, until saddles, or NEBs with no hump, joined the two ends, or a few rounds had run. The lowest hops found are given, with each sort of end in turn. Rates are from harmonic transition-state theory with quantum modes and no thermal expansion, times Skodje and Truhlar's tunnelling factor for a parabolic barrier. A prefactor is one saddle's rate divided by exp(−barrier/kT), so it includes the zero-point energy, which the barrier leaves out. Every method's rate has r²SCAN's prefactor, in which any other mode within 15 cm⁻¹ of zero counts as 15. The modes are the whole cell's, at the lower cutoff. Structures and charges are r²SCAN's. In, Ga and Zn count as bonded to O within 2.65, 2.35 and 2.5 Å, and to H within 2.45, 2.2 and 2.25. A bond to O is broken or made if it passes that by 0.15 Å on both sides. Coordinates are in Å from the O, the vacant site, the H or the middle of two H.", "film's_making": "The film is modelled by 8 cubic, periodic and stoichiometric cells of 174 atoms, with no surface and no hydrogen of their own. A learned potential cooled each from a melt, at 10 K/ps from 1,900 to 700 K, at no pressure. r²SCAN relaxed the cells to zero pressure, though a cube keeps a shear stress of about 1 GPa, and aged them: it put a vacancy (neutral, and +2) or a proton at each O, or a hydride beside each metal atom, relaxed, undid that and relaxed again, and kept any form that was over 0.04 eV lower with no O–O or metal–metal bond. A wider search can still find lower ones. A sputtered or ALD film isn't made so, and its structure may differ.", "known_errors": "At 34 sites r²SCAN's search was repeated with twice the effort and another seed. Of their 50 lowest barriers, 37 stayed within 0.05 eV. The rest moved by a median of 24%, and three several-fold, mostly as the defect began in another form. At the full cutoff and with opposite finite differences, 12 hops' r²SCAN prefactors moved by 0.08 of a decade (root mean square; 20%), but the harmonic approximation itself wasn't tested. Converged again in cells eight times as large, in r²SCAN at the lower cutoff, 61 barriers moved by 0.10 eV (root mean square; 12% of their mean), and most where the defect rearranges the film widely. Nine more had saddles whose filled level lay over r²SCAN's conduction edge or within 0.3 eV of it, and at least four of those ionised. Even with their electrons kept at the defect, the nine fell by 25% on average (17% in HSE06 at those structures), and two by over 75%. At the same structures, 31 r²SCAN barriers differed in VASP by 0.05 eV (root mean square; 6%). Against the RPA at the same structures, 36 barriers of defects with H were on average 12% lower in r²SCAN, and 7 to 8% in HSE06 and DD-PBE0, while HISS's scattered by 12%. For 24 of bare vacancies, the root mean square difference was 5% in HSE06 and DD-PBE0, 10% in r²SCAN and 14% in HISS. ", "lab_check": "We found no measured barrier or rate that is known to be this defect's, so these values are unchecked. Models of films' anneals and transistors' drift that were built on like calculations have missed their tests against measurements.", "cell": {"atoms": "Ga60 Zn12 O102", "side_Å": 12.86, "film's_density_g/cm³": 5.2}, "site": "cell 7, site 167 (Ga2Zn), an O that was chosen at random, apart from its cell's others", "charges": [{"charge": "+2", "start": {"vacant_O_site_in_the_perfect_film": {"its_metals_(and_how_many_O_each_has)": "Ga at 1.80 Å (4 O), Ga at 1.83 Å (4 O), Zn at 2.03 Å (5 O)", "Bader_charge_e": -1.33, "electron's_potential_energy_over_the_mean_at_O_eV": 0.37}}, "search": "10 relaxations at neighbouring places, 22 NEBs and 23 saddles", "hops": [{"hop": "the vacancy moves", "saddles_on_the_way": 3, "at_the_highest": "a rearrangement on the way", "film's_change": {"furthest_move": "O by 2.42 Å", "move_over_0.5_Å": "5 O and 2 Ga", "bonds_broken": "4 Ga–O and 1 Zn–O", "bonds_made": "3 Ga–O and 2 Zn–O"}, "saddle": {"its_unstable_mode_moves_most": "Ga", "moving_O's_metals": "Ga at 1.78 Å (4 O), Ga at 1.85 Å (5 O)", "atoms_within_3.5_Å_of_the_moving_O_xyz": "O 0.00 0.00 0.00; Ga -0.63 1.05 1.29; Ga 1.53 -0.78 -0.70; O -2.49 0.55 0.77; Ga -2.36 1.03 -0.99; O 2.22 0.93 -1.49; O 1.16 -2.58 0.05; O -1.07 0.27 2.88; Ga -0.52 -3.06 0.57; O 3.07 -0.71 0.43; O 1.48 -1.59 -2.38; O -1.45 2.53 -1.41; O -0.53 2.85 1.44; O -2.82 -0.34 -2.02; O -1.28 -2.43 2.15; Ga -2.51 -0.94 2.24", "imaginary_wavenumber_cm⁻¹": 109}, "end": {"metals_about_the_emptied_site": "Ga3"}, "end_over_the_start_eV": {"r²SCAN": 0.27, "HSE06": 0.32, "DD-PBE0": 0.33, "HISS": 0.31}, "barrier_eV": {"r²SCAN": 0.76, "HSE06": 0.81, "DD-PBE0": 0.82, "HISS": 0.86, "HSE06, relaxed": 0.82}, "barrier's_range_across_methods": {"eV": 0.1, "percent_of_their_mean": 12}, "zero-point_change_eV": -0.01, "rates": {"100 °C": {"prefactor_THz": 6.1, "log10_of_the_rate_per_second": {"r²SCAN": 2.5, "HSE06": 1.8, "DD-PBE0": 1.6, "HISS": 1.2, "HSE06, relaxed": 1.7}, "range_in_decades": 1.3}, "250 °C": {"prefactor_THz": 6.1, "log10_of_the_rate_per_second": {"r²SCAN": 5.4, "HSE06": 4.9, "DD-PBE0": 4.8, "HISS": 4.5, "HSE06, relaxed": 4.9}, "range_in_decades": 0.9}, "400 °C": {"prefactor_THz": 6.1, "log10_of_the_rate_per_second": {"r²SCAN": 7.1, "HSE06": 6.7, "DD-PBE0": 6.6, "HISS": 6.3, "HSE06, relaxed": 6.7}, "range_in_decades": 0.7}}, "notes": ["At the end, relaxing in HSE06 led to another structure, with a move of 1.0 Å, so that has no value."]}, {"hop": "the vacancy moves", "saddles_on_the_way": 2, "film's_change": {"furthest_move": "O by 2.84 Å", "move_over_0.5_Å": "8 O and 4 Ga", "bonds_broken": "5 Ga–O and 2 Zn–O", "bonds_made": "4 Ga–O and 2 Zn–O"}, "saddle": {"its_unstable_mode_moves_most": "Ga", "moving_O's_metals": "Ga at 1.89 Å (4 O), Ga at 2.12 Å (5 O), Zn at 2.14 Å (4 O), Ga at 2.25 Å (4 O)", "atoms_within_3.5_Å_of_the_moving_O_xyz": "O 0.00 0.00 0.00; Ga 1.72 0.66 -0.42; Ga -0.10 -2.06 -0.49; Zn -1.25 1.66 -0.51; Ga -1.82 -0.28 1.30; O -1.89 -1.65 -0.01; O 1.53 -2.17 0.47; O 1.47 2.31 0.41; O -2.05 1.49 1.28; O 0.10 -1.83 -2.35; O 1.73 0.98 -2.26; O -2.68 0.80 -1.58; Zn 1.55 1.72 2.26; Ga 0.74 -0.21 -3.19; Ga 1.57 -1.85 2.25; O 3.40 0.07 -0.04; O 2.36 -0.16 2.47", "imaginary_wavenumber_cm⁻¹": 96}, "end": {"metals_about_the_emptied_site": "Ga3"}, "end_over_the_start_eV": {"r²SCAN": -0.34, "HSE06": -0.36, "DD-PBE0": -0.4, "HISS": -0.45, "HSE06, relaxed": -0.36}, "barrier_eV": {"r²SCAN": 0.82, "HSE06": 0.81, "DD-PBE0": 0.82, "HISS": 0.8, "HSE06, relaxed": 0.81}, "barrier's_range_across_methods": {"eV": 0.01, "percent_of_their_mean": 2}, "zero-point_change_eV": 0.0, "rates": {"100 °C": {"prefactor_THz": 3.4, "log10_of_the_rate_per_second": {"r²SCAN": 1.5, "HSE06": 1.6, "DD-PBE0": 1.5, "HISS": 1.7, "HSE06, relaxed": 1.6}, "range_in_decades": 0.2}, "250 °C": {"prefactor_THz": 3.6, "log10_of_the_rate_per_second": {"r²SCAN": 4.7, "HSE06": 4.7, "DD-PBE0": 4.7, "HISS": 4.8, "HSE06, relaxed": 4.7}, "range_in_decades": 0.1}, "400 °C": {"prefactor_THz": 3.7, "log10_of_the_rate_per_second": {"r²SCAN": 6.5, "HSE06": 6.5, "DD-PBE0": 6.5, "HISS": 6.6, "HSE06, relaxed": 6.5}, "range_in_decades": 0.1}}}, {"hop": "the vacancy moves", "saddles_on_the_way": 1, "film's_change": {"furthest_move": "O by 1.64 Å", "move_over_0.5_Å": "1 O, 1 Ga and 1 Zn", "bonds_broken": "1 Ga–O and 1 Zn–O", "bonds_made": "1 Ga–O and 1 Zn–O"}, "saddle": {"its_unstable_mode_moves_most": "O", "moving_O's_metals": "Ga at 1.78 Å (4 O), Ga at 1.92 Å (5 O)", "atoms_within_3.5_Å_of_the_moving_O_xyz": "O 0.00 0.00 0.00; Ga 0.84 -0.42 1.52; Ga -0.74 -0.88 -1.53; O -0.06 0.75 -2.40; Ga 1.16 1.80 -1.50; O -2.40 -0.12 -1.06; Ga -2.45 0.88 0.49; O 1.86 1.15 1.70; O -0.95 -2.62 -0.64; O -0.30 -0.37 2.98; O 2.78 1.09 -1.06; Zn 0.93 2.92 1.41; O 0.65 3.30 -0.52; Zn 3.09 -0.96 -1.07", "imaginary_wavenumber_cm⁻¹": 156}, "end": {"metals_about_the_emptied_site": "Ga2Zn"}, "end_over_the_start_eV": {"r²SCAN": 0.72, "HSE06": 0.77, "DD-PBE0": 0.78, "HISS": 0.8, "HSE06, relaxed": 0.77}, "barrier_eV": {"r²SCAN": 1.21, "HSE06": 1.26, "DD-PBE0": 1.28, "HISS": 1.31, "HSE06, relaxed": 1.26}, "barrier's_range_across_methods": {"eV": 0.1, "percent_of_their_mean": 8}, "zero-point_change_eV": -0.02, "rates": {"100 °C": {"prefactor_THz": 21.0, "log10_of_the_rate_per_second": {"r²SCAN": -3.1, "HSE06": -3.7, "DD-PBE0": -3.9, "HISS": -4.4, "HSE06, relaxed": -3.7}, "range_in_decades": 1.4}, "250 °C": {"prefactor_THz": 21.0, "log10_of_the_rate_per_second": {"r²SCAN": 1.6, "HSE06": 1.2, "DD-PBE0": 1.0, "HISS": 0.7, "HSE06, relaxed": 1.2}, "range_in_decades": 1.0}, "400 °C": {"prefactor_THz": 21.0, "log10_of_the_rate_per_second": {"r²SCAN": 4.2, "HSE06": 3.9, "DD-PBE0": 3.8, "HISS": 3.5, "HSE06, relaxed": 3.9}, "range_in_decades": 0.8}}}]}, {"charge": "0", "start": {"vacant_O_site_in_the_perfect_film": {"its_metals_(and_how_many_O_each_has)": "Ga at 1.80 Å (4 O), Ga at 1.83 Å (4 O), Zn at 2.03 Å (5 O)", "Bader_charge_e": -1.33, "electron's_potential_energy_over_the_mean_at_O_eV": 0.37}, "trapped_electrons": {"of_the_highest_filled_level": "Ga with 3 O has 21% (and gains 0.65 e), Ga with 3 O has 18% (and gains 0.56 e)", "closest_of_those_metals": "Ga–Ga at 2.41 Å, against 3.08 in the perfect film"}}, "search": "11 relaxations at neighbouring places, 15 NEBs and 14 saddles", "ionising": "It can give electrons to the conduction band. In r²SCAN the lowest such way found has its top 1.77 eV over the start. That is only an upper bound, and has no rate, since the band lies well over its true edge at this k-point. That way is lower than any hop that was found at this charge, so in r²SCAN it would probably ionise first.", "hops": [{"hop": "the vacancy moves", "saddles_on_the_way": 1, "film's_change": {"furthest_move": "O by 2.32 Å", "move_over_0.5_Å": "1 O and 1 Ga", "bonds_broken": "1 Ga–O and 2 Zn–O", "bonds_made": "1 Ga–O and 1 Zn–O"}, "saddle": {"its_unstable_mode_moves_most": "O", "moving_O's_metals": "Ga at 1.80 Å (4 O), Ga at 1.93 Å (5 O)", "atoms_within_3.5_Å_of_the_moving_O_xyz": "O 0.00 0.00 0.00; Ga 0.75 -0.39 1.59; Ga -0.90 -0.82 -1.50; Ga -2.02 1.04 0.65; O -0.26 0.85 -2.35; Ga 0.95 1.93 -1.45; O -2.50 -0.01 -0.88; O 1.70 1.22 1.82; O -1.10 -2.57 -0.62; Zn 2.76 -0.78 -0.91; O 2.59 1.31 -0.93; O -0.47 -0.35 3.00; Zn 0.67 2.97 1.47; O 0.42 3.41 -0.46", "imaginary_wavenumber_cm⁻¹": 262}, "end": {"trapped_electrons": {"of_the_highest_filled_level": "Ga with 3 O has 26% (and gains 0.75 e), Zn with 3 O has 21% (and gains 0.43 e)", "closest_of_those_metals": "Ga–Zn at 2.46 Å, against 3.11 in the perfect film"}, "metals_about_the_emptied_site": "Ga2Zn"}, "end_over_the_start_eV": {"r²SCAN": 0.65, "HSE06": 0.7, "DD-PBE0": 0.7, "HISS": 0.71, "HSE06, relaxed": 0.7}, "barrier_eV": {"r²SCAN": 2.55, "HSE06": 2.93, "DD-PBE0": 3.26, "HISS": 3.63, "HSE06, relaxed": 2.92}, "barrier's_range_across_methods": {"eV": 1.08, "percent_of_their_mean": 35}, "zero-point_change_eV": -0.1, "rates": {"100 °C": {"prefactor_THz": 1600.0, "log10_of_the_rate_per_second": {"DD-PBE0": -28.8}}, "250 °C": {"prefactor_THz": 1100.0, "log10_of_the_rate_per_second": {"DD-PBE0": -16.3}}, "400 °C": {"prefactor_THz": 920.0, "log10_of_the_rate_per_second": {"DD-PBE0": -9.4}}}, "notes": ["At the saddle, in r²SCAN, HSE06, HISS and relaxed HSE06, the highest filled level lies over the conduction edge or within 0.3 eV of it, so in a larger cell the band may take its electrons."]}]}], "note_on_the_runs": "A run of rough relaxations has up to four, with the time of all and the steps of the longest.", "run_times": ["rough r²SCAN relaxations of a search, in our DFT code, 6 runs (173 atoms): 270 to 768 s each on 4 vCPUs (AMD EPYC, Intel Xeon).", "rough r²SCAN bands, with their saddles and descents, in our DFT code, 37 runs (173 atoms): 125 to 5,112 s each on 4 vCPUs (AMD EPYC, Intel Xeon).", "r²SCAN saddle search and single point, in our DFT code, 5 runs (173 atoms): 195 to 657 s each on 8 vCPUs (AMD EPYC, Intel Xeon).", "single points in HSE06, DD-PBE0, HISS, with the search for lower states, in our DFT code, 8 runs (173 atoms): 37 to 209 s each on one H100.", "HSE06 saddle search and single point, in our DFT code, 4 runs (173 atoms): 27 to 33 s each on one H100.", "r²SCAN relaxation and single point, in our DFT code, 4 runs (173 atoms): 138 to 293 s each on 8 vCPUs (AMD EPYC, Intel Xeon).", "HSE06 relaxation and single point, in our DFT code, 4 runs (173 atoms): 20 to 28 s each on one H100.", "the whole cell's rough r²SCAN force constants, by finite differences, in our DFT code, 6 runs (173 atoms): 164 to 223 s each on one H100."]}